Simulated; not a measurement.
{"material": "F-43m InAs(110) on P6₃/mmc LiO(11-20)", "family": "junctions of semiconductors and insulators", "design": {"substrate": "LiO", "film": "InAs", "fit": 1}, "method": "One abrupt interface between two stoichiometric slabs in vacuum, at 0 K, with the film strained to the substrate. Indices are on the axes of each space group's standard setting. Each crystal was relaxed beforehand in r²SCAN+rVV10 in VASP. The learned potential PET-MAD ranked its faces and endings, and with D3 chose the arrangement, and but for magnetic metals and some other magnets set the film's thinning and inner displacements and each slab's far face, which DFT holds as they are. r²SCAN+rVV10 in our DFT code (PAW, 480 eV, dipole correction) relaxed up to 6 Å on each side of the interface, and the same atoms of each slab alone, for up to three pairs of endings. The values are those of the pair with the highest work of separation less the cost of its two cuts, which is the potential's less what the bare slabs gain in DFT. Band edges are those of the unstrained bulk crystals in HSE06, plus any spin–orbit shift from r²SCAN in VASP, lined up by the atoms' potentials in each slab's middle, and followed to the interface along any field there.", "check_against_measurements": {"summary": "The valence offsets were compared with published measurements on 103 pairs, whatever face was measured, and the conduction offsets on 40, many of them derived from measured gaps. They were 0.91 and 0.93 eV off (root mean square). Half of the valence offsets were within 0.38 eV, but 19 missed by over 1 eV, and the worst by 3.9 eV. Sorted afterwards, those with a face that is said to be made neutral by a partly filled plane, or with a warning of a field, did no better than predicting no change, and those with a gap of over 6 eV were about 1.2 eV off. The work and the dipole are unchecked. About a fifth of the library was added after this comparison: most of its magnets, ordered alloys and semimetals, every crystal of over 24 atoms, and those with Pr, Nd or a noble gas.", "properties": {"valence offset": {"bar": "missed, with a mean error in a change of 0.92 eV, against a bar of 0.35 and 1.76 for predicting no change", "least_change_taken_as_resolved": "0.95 eV"}, "conduction offset": {"bar": "missed, with a mean error in a change of 0.70 eV, against a bar of 0.35 and 1.42 for predicting no change", "least_change_taken_as_resolved": "0.95 eV"}}}, "known_limit": "Our DFT code often warns that a k-mesh, which is shifted off Γ, lacks the crystal's symmetry. For 107 bulk crystals with that warning, the HSE06 gaps were within 0.1 eV of VASP's. Its effect on the slabs is untested.", "warnings": ["Nothing tests how far the two crystals would react in time, or whether this interface could be grown. Other faces, endings or oxygen contents can give very different values."], "caution": "Some of these results are doubtful; see the notes after them.", "substrate": {"formula": "LiO", "space_group": "P6_3/mmc", "lattice_lengths_A": [3.1, 3.1, 7.562], "face": "(11-20)", "cells_in_the_ending": 1, "outer_planes_before_relaxing": "Li₄O₄, Li₄O₄ at 1.6 Å", "on_the_relaxed_bare_face": "each element's outermost atom lies at a depth of 0.0 Å for Li and 0.1 Å for O", "hse06_gap_eV": 4.36, "r2scan_rvv10_gap_without_spin_orbit_coupling_eV": 2.72, "spin_orbit_coupling_included": false, "bare_ionisation_energy_eV": 6.09, "bare_electron_affinity_eV": 1.73}, "film": {"formula": "InAs", "space_group": "F-43m", "lattice_lengths_A": [6.088, 6.088, 6.088], "face": "(110)", "cells_in_the_ending": 1, "outer_planes_before_relaxing": "InAs, InAs at 2.2 Å", "on_the_relaxed_bare_face": "each element's outermost atom lies at a depth of 0.0 Å for As and 0.7 Å for In", "note": "The lattice lengths are the unstrained crystal's, and the bare levels the strained film's.", "hse06_gap_eV": 0.29, "r2scan_rvv10_gap_without_spin_orbit_coupling_eV": 0.12, "spin_orbit_coupling_included": true, "bare_ionisation_energy_eV": 5.16, "bare_electron_affinity_eV": 4.87}, "fit": "3 cells of InAs(110) on 2 of LiO(11-20), with [1-1-2] along [0001], in 81.2 Å² and 242 atoms; the film is strained by +1.9% and +1.4% in the plane and −1.1% along its normal", "values": {"valence_offset_eV": 2.39, "conduction_offset_eV": -1.68, "work_of_separation_J_per_m2": 0.63, "shortest_distance_across_A": 2.26, "interface_dipole_eV": 1.46, "alignment": "straddling (type I), with the lower conduction edge in InAs and the higher valence edge in InAs"}, "standard_errors": {}, "definitions": {"valence_offset_eV": "The film's valence edge less the substrate's.", "conduction_offset_eV": "The film's conduction edge less the substrate's.", "work_of_separation_J_per_m2": "The energy to part the interface into two relaxed slabs, with the film still strained.", "shortest_distance_across_A": "The shortest distance between an atom of the substrate and one of the film.", "interface_dipole_eV": "How far joining raises the film's levels against the substrate's, from where a common vacuum level puts them."}, "search": ["the learned potential PET-MAD, with D3's dispersion, relaxed 32 placings, and has a work of separation of 0.71 J/m² for this one", "LiO ends, before relaxing and in one cell of its face, in Li₄O₄, Li₄O₄ at 1.6 Å", "InAs ends, before relaxing and in one cell of its face, in InAs, InAs at 2.2 Å"], "other_endings": [], "bonding": "shortest distance across 2.26 Å (In–O, the film's atom first); contacts within 1.17 times their covalent radii and 0.7 Å of both atoms' shortest: In–O 3.7 per nm² at 2.26–2.37 Å, As–Li 6.2 per nm² at 2.53–2.78 Å, In–Li 1.2 per nm² at 2.97 Å", "structure": {"cell_A": [[0.0, 7.562, 0.0], [-10.74, 0.0, 0.0], [0.0, 0.0, 53.76]], "symbols": "Li Li Li Li O O O O Li Li Li Li O O O O Li Li Li Li O O O O Li Li Li Li O O O O Li Li Li Li O O O O Li Li Li Li O O O O Li Li Li Li O O O O Li Li Li Li O O O O Li Li Li Li O O O O Li Li Li Li O O O O Li Li Li Li O O O O Li Li Li Li O O O O Li Li Li Li O O O O Li Li Li Li O O O O Li Li Li Li O O O O Li Li Li Li O O O O Li Li Li Li O O O O Li Li Li Li O O O O Li Li Li Li O O O O Li Li Li Li O O O O Li Li Li Li O O O O Li Li Li Li O O O O In As In As In As In As In As In As In As In As In As In As In As In As In As In As In As In As In As In As In As In As In As In As In As In As In As In As In As In As In As In As In As In As In As", "substrate_atoms": 176, "positions_from_the_learned_potential_A": [[-0.0, 0.0, 7.46], [-10.74, 3.78, 7.46], [-2.13, 1.89, 7.25], [-3.23, 5.67, 7.25], [-1.57, 4.91, 7.3], [-3.79, 2.65, 7.3], [-3.79, 1.13, 7.31], [-1.57, 6.43, 7.3], [-2.69, 0.0, 8.77], [-2.68, 3.78, 8.77], [-4.55, 1.89, 8.84], [-0.81, 5.67, 8.84], [-4.36, 4.91, 8.74], [-1.0, 2.65, 8.74], [-1.01, 1.13, 8.74], [-4.36, 6.43, 8.74], [-0.0, 0.0, 10.41], [-0.0, 3.78, 10.41], [-1.83, 1.89, 10.34], [-3.54, 5.67, 10.34], [-1.75, 4.91, 10.36], [-3.61, 2.66, 10.36], [-3.61, 1.13, 10.36], [-1.76, 6.44, 10.36], [-2.69, 0.0, 11.89], [-2.69, 3.78, 11.89], [-4.48, 1.89, 11.89], [-0.9, 5.67, 11.89], [-4.48, 4.9, 11.89], [-0.9, 2.66, 11.89], [-0.9, 1.12, 11.89], [-4.48, 6.44, 11.89], [-0.0, 0.0, 13.44], [-0.0, 3.78, 13.44], [-1.79, 1.89, 13.44], [-3.58, 5.67, 13.44], [-1.79, 4.9, 13.44], [-3.58, 2.66, 13.44], [-3.58, 1.12, 13.44], [-1.79, 6.44, 13.44], [-2.69, 0.0, 14.99], [-2.69, 3.78, 14.99], [-4.48, 1.89, 14.99], [-0.9, 5.67, 14.99], [-4.48, 4.9, 14.99], [-0.9, 2.66, 14.99], [-0.9, 1.12, 14.99], [-4.48, 6.44, 14.99], [-0.0, 0.0, 16.54], [-0.0, 3.78, 16.54], [-1.79, 1.89, 16.54], [-3.58, 5.67, 16.54], [-1.79, 4.9, 16.54], [-3.58, 2.66, 16.54], [-3.58, 1.12, 16.54], [-1.79, 6.44, 16.54], [-2.69, 0.0, 18.09], [-2.69, 3.78, 18.09], [-4.48, 1.89, 18.09], [-0.9, 5.67, 18.09], [-4.48, 4.9, 18.09], [-0.9, 2.66, 18.09], [-0.9, 1.12, 18.09], [-4.48, 6.44, 18.09], [-0.06, 0.05, 19.54], [-10.73, 3.74, 19.59], [-1.81, 1.91, 19.67], [-3.52, 5.65, 19.63], [-1.76, 4.89, 19.62], [-3.59, 2.67, 19.6], [-3.6, 1.14, 19.57], [-1.74, 6.43, 19.59], [-2.72, 0.05, 21.11], [-2.7, 3.71, 21.32], [-4.6, 2.0, 21.05], [-0.72, 5.62, 21.02], [-4.39, 4.94, 21.21], [-0.97, 2.55, 21.3], [-0.97, 1.02, 21.25], [-4.41, 6.47, 21.15], [-5.3, 0.15, 22.41], [-5.42, 3.6, 22.83], [-2.12, 1.71, 22.89], [-3.4, 5.79, 22.66], [-1.78, 4.77, 22.84], [-3.71, 2.67, 22.62], [-3.78, 1.18, 22.43], [-1.6, 6.22, 22.48], [-5.37, 0.0, 7.46], [-5.37, 3.78, 7.46], [-7.5, 1.89, 7.25], [-8.6, 5.67, 7.25], [-6.94, 4.91, 7.3], [-9.16, 2.65, 7.3], [-9.16, 1.13, 7.31], [-6.94, 6.43, 7.3], [-8.06, 0.0, 8.77], [-8.05, 3.78, 8.77], [-9.92, 1.89, 8.84], [-6.18, 5.67, 8.84], [-9.73, 4.91, 8.74], [-6.37, 2.65, 8.74], [-6.38, 1.13, 8.74], [-9.73, 6.43, 8.74], [-5.37, 0.0, 10.41], [-5.37, 3.78, 10.41], [-7.2, 1.89, 10.34], [-8.91, 5.67, 10.34], [-7.12, 4.91, 10.36], [-8.98, 2.66, 10.36], [-8.98, 1.13, 10.36], [-7.13, 6.44, 10.36], [-8.06, 0.0, 11.89], [-8.06, 3.78, 11.89], [-9.85, 1.89, 11.89], [-6.27, 5.67, 11.89], [-9.85, 4.9, 11.89], [-6.27, 2.66, 11.89], [-6.27, 1.12, 11.89], [-9.85, 6.44, 11.89], [-5.37, 0.0, 13.44], [-5.37, 3.78, 13.44], [-7.16, 1.89, 13.44], [-8.95, 5.67, 13.44], [-7.16, 4.9, 13.44], [-8.95, 2.66, 13.44], [-8.95, 1.12, 13.44], [-7.16, 6.44, 13.44], [-8.06, 0.0, 14.99], [-8.06, 3.78, 14.99], [-9.85, 1.89, 14.99], [-6.27, 5.67, 14.99], [-9.85, 4.9, 14.99], [-6.27, 2.66, 14.99], [-6.27, 1.12, 14.99], [-9.85, 6.44, 14.99], [-5.37, 0.0, 16.54], [-5.37, 3.78, 16.54], [-7.16, 1.89, 16.54], [-8.95, 5.67, 16.54], [-7.16, 4.9, 16.54], [-8.95, 2.66, 16.54], [-8.95, 1.12, 16.54], [-7.16, 6.44, 16.54], [-8.06, 0.0, 18.09], [-8.06, 3.78, 18.09], [-9.85, 1.89, 18.09], [-6.27, 5.67, 18.09], [-9.85, 4.9, 18.09], [-6.27, 2.66, 18.09], [-6.27, 1.12, 18.09], [-9.85, 6.44, 18.09], [-5.35, 7.55, 19.57], [-5.35, 3.85, 19.59], [-7.2, 1.91, 19.61], [-8.94, 5.63, 19.65], [-7.13, 4.9, 19.68], [-9.0, 2.6, 19.71], [-9.02, 1.08, 19.61], [-7.12, 6.43, 19.69], [-8.14, 0.01, 20.99], [-8.03, 3.86, 21.17], [-9.93, 1.77, 21.25], [-6.15, 5.64, 21.24], [-9.77, 4.73, 21.18], [-6.42, 2.66, 21.26], [-6.42, 1.14, 21.16], [-9.61, 6.22, 21.37], [-0.01, 7.28, 22.6], [-10.74, 3.77, 22.6], [-7.45, 1.71, 22.69], [-8.37, 6.08, 23.17], [-6.79, 5.06, 22.88], [-9.28, 2.18, 23.05], [-9.1, 0.72, 22.65], [-6.5, 6.49, 23.3], [-1.73, 4.98, 45.78], [-2.79, 7.28, 46.51], [-1.98, 0.84, 44.23], [-10.06, 0.81, 44.13], [-1.97, 4.64, 41.99], [-2.87, 7.15, 42.05], [-1.98, 0.84, 39.9], [-10.05, 0.82, 39.9], [-1.98, 4.62, 37.77], [-2.89, 7.12, 37.77], [-1.98, 0.84, 35.64], [-2.89, 3.34, 35.64], [-1.98, 4.62, 33.51], [-2.89, 7.12, 33.51], [-1.98, 0.84, 31.38], [-10.05, 0.82, 31.38], [-1.99, 4.61, 29.23], [-2.89, 7.13, 29.28], [-2.04, 0.85, 27.13], [-10.1, 0.87, 27.08], [-1.76, 4.97, 25.16], [-2.95, 7.28, 24.97], [-5.31, 7.5, 45.78], [-6.37, 2.24, 46.51], [-5.56, 3.36, 44.23], [-2.9, 3.33, 44.13], [-5.55, 7.16, 41.99], [-6.45, 2.11, 42.05], [-5.56, 3.36, 39.9], [-2.89, 3.34, 39.9], [-5.56, 7.14, 37.77], [-6.47, 2.08, 37.77], [-5.56, 3.36, 35.64], [-6.47, 5.86, 35.64], [-5.56, 7.14, 33.51], [-6.47, 2.08, 33.51], [-5.56, 3.36, 31.38], [-2.89, 3.34, 31.38], [-5.55, 7.14, 29.27], [-6.46, 2.07, 29.25], [-5.49, 3.28, 27.1], [-2.84, 3.38, 27.03], [-5.59, 7.14, 25.3], [-6.34, 2.08, 24.94], [-8.89, 2.46, 45.78], [-9.95, 4.76, 46.51], [-9.14, 5.88, 44.23], [-6.48, 5.86, 44.13], [-9.13, 2.12, 41.99], [-10.03, 4.63, 42.05], [-9.14, 5.88, 39.9], [-6.47, 5.86, 39.9], [-9.14, 2.1, 37.77], [-10.05, 4.6, 37.77], [-9.14, 5.88, 35.64], [-10.05, 0.82, 35.64], [-9.14, 2.1, 33.51], [-10.05, 4.6, 33.51], [-9.14, 5.88, 31.38], [-6.47, 5.86, 31.38], [-9.15, 2.11, 29.24], [-10.07, 4.61, 29.27], [-9.17, 5.93, 27.18], [-6.52, 5.74, 27.25], [-8.94, 2.4, 25.25], [-9.89, 4.84, 24.94]], "relaxed_positions_A": [[-0.0, 0.0, 7.46], [-10.74, 3.78, 7.46], [-2.13, 1.89, 7.25], [-3.23, 5.67, 7.25], [-1.57, 4.91, 7.3], [-3.79, 2.65, 7.3], [-3.79, 1.13, 7.31], [-1.57, 6.43, 7.3], [-2.69, 0.0, 8.77], [-2.68, 3.78, 8.77], [-4.55, 1.89, 8.84], [-0.81, 5.67, 8.84], [-4.36, 4.91, 8.74], [-1.0, 2.65, 8.74], [-1.01, 1.13, 8.74], [-4.36, 6.43, 8.74], [-0.0, 0.0, 10.41], [-0.0, 3.78, 10.41], [-1.83, 1.89, 10.34], [-3.54, 5.67, 10.34], [-1.75, 4.91, 10.36], [-3.61, 2.66, 10.36], [-3.61, 1.13, 10.36], [-1.76, 6.44, 10.36], [-2.69, 0.0, 11.89], [-2.69, 3.78, 11.89], [-4.48, 1.89, 11.89], [-0.9, 5.67, 11.89], [-4.48, 4.9, 11.89], [-0.9, 2.66, 11.89], [-0.9, 1.12, 11.89], [-4.48, 6.44, 11.89], [0.0, 0.0, 13.44], [0.0, 3.78, 13.44], [-1.79, 1.89, 13.44], [-3.58, 5.67, 13.44], [-1.79, 4.9, 13.44], [-3.58, 2.66, 13.44], [-3.58, 1.12, 13.44], [-1.79, 6.44, 13.44], [-2.69, 0.0, 14.99], [-2.69, 3.78, 14.99], [-4.48, 1.89, 14.99], [-0.9, 5.67, 14.99], [-4.48, 4.9, 14.99], [-0.9, 2.66, 14.99], [-0.9, 1.12, 14.99], [-4.48, 6.44, 14.99], [0.0, 0.0, 16.54], [0.0, 3.78, 16.54], [-1.79, 1.89, 16.54], [-3.58, 5.67, 16.54], [-1.79, 4.9, 16.54], [-3.58, 2.66, 16.54], [-3.58, 1.12, 16.54], [-1.79, 6.44, 16.54], [-2.69, 0.0, 18.09], [-2.69, 3.78, 18.09], [-4.48, 1.89, 18.09], [-0.9, 5.67, 18.09], [-4.48, 4.9, 18.09], [-0.9, 2.66, 18.09], [-0.9, 1.12, 18.09], [-4.48, 6.44, 18.09], [-0.05, 0.05, 19.58], [-10.73, 3.72, 19.63], [-1.82, 1.9, 19.68], [-3.52, 5.66, 19.65], [-1.76, 4.89, 19.62], [-3.59, 2.67, 19.59], [-3.6, 1.14, 19.56], [-1.73, 6.43, 19.59], [-2.7, 0.04, 21.15], [-2.69, 3.72, 21.35], [-4.59, 2.01, 21.06], [-0.74, 5.61, 21.04], [-4.38, 4.96, 21.22], [-0.96, 2.56, 21.3], [-0.97, 1.04, 21.26], [-4.4, 6.48, 21.16], [-5.29, 0.16, 22.45], [-5.41, 3.6, 22.88], [-2.12, 1.7, 22.94], [-3.4, 5.79, 22.7], [-1.78, 4.79, 22.85], [-3.7, 2.67, 22.63], [-3.77, 1.19, 22.44], [-1.61, 6.24, 22.49], [-5.37, 0.0, 7.46], [-5.37, 3.78, 7.46], [-7.5, 1.89, 7.25], [-8.6, 5.67, 7.25], [-6.94, 4.91, 7.3], [-9.16, 2.65, 7.3], [-9.16, 1.13, 7.31], [-6.94, 6.43, 7.3], [-8.06, 0.0, 8.77], [-8.05, 3.78, 8.77], [-9.92, 1.89, 8.84], [-6.18, 5.67, 8.84], [-9.73, 4.91, 8.74], [-6.37, 2.65, 8.74], [-6.38, 1.13, 8.74], [-9.73, 6.43, 8.74], [-5.37, 0.0, 10.41], [-5.37, 3.78, 10.41], [-7.2, 1.89, 10.34], [-8.91, 5.67, 10.34], [-7.12, 4.91, 10.36], [-8.98, 2.66, 10.36], [-8.98, 1.13, 10.36], [-7.13, 6.44, 10.36], [-8.06, 0.0, 11.89], [-8.06, 3.78, 11.89], [-9.85, 1.89, 11.89], [-6.27, 5.67, 11.89], [-9.85, 4.9, 11.89], [-6.27, 2.66, 11.89], [-6.27, 1.12, 11.89], [-9.85, 6.44, 11.89], [-5.37, 0.0, 13.44], [-5.37, 3.78, 13.44], [-7.16, 1.89, 13.44], [-8.95, 5.67, 13.44], [-7.16, 4.9, 13.44], [-8.95, 2.66, 13.44], [-8.95, 1.12, 13.44], [-7.16, 6.44, 13.44], [-8.06, 0.0, 14.99], [-8.06, 3.78, 14.99], [-9.85, 1.89, 14.99], [-6.27, 5.67, 14.99], [-9.85, 4.9, 14.99], [-6.27, 2.66, 14.99], [-6.27, 1.12, 14.99], [-9.85, 6.44, 14.99], [-5.37, 0.0, 16.54], [-5.37, 3.78, 16.54], [-7.16, 1.89, 16.54], [-8.95, 5.67, 16.54], [-7.16, 4.9, 16.54], [-8.95, 2.66, 16.54], [-8.95, 1.12, 16.54], [-7.16, 6.44, 16.54], [-8.06, 0.0, 18.09], [-8.06, 3.78, 18.09], [-9.85, 1.89, 18.09], [-6.27, 5.67, 18.09], [-9.85, 4.9, 18.09], [-6.27, 2.66, 18.09], [-6.27, 1.12, 18.09], [-9.85, 6.44, 18.09], [-5.34, 7.55, 19.61], [-5.35, 3.85, 19.63], [-7.21, 1.92, 19.63], [-8.94, 5.62, 19.66], [-7.12, 4.91, 19.69], [-9.0, 2.6, 19.71], [-9.01, 1.08, 19.61], [-7.12, 6.44, 19.69], [-8.14, 0.01, 21.02], [-8.01, 3.91, 21.27], [-9.93, 1.78, 21.27], [-6.14, 5.67, 21.28], [-9.78, 4.73, 21.18], [-6.41, 2.66, 21.27], [-6.42, 1.14, 21.17], [-9.62, 6.22, 21.36], [0.0, 7.27, 22.64], [-10.74, 3.78, 22.62], [-7.45, 1.7, 22.71], [-8.36, 6.1, 23.25], [-6.83, 5.04, 22.89], [-9.28, 2.17, 23.07], [-9.09, 0.72, 22.66], [-6.49, 6.47, 23.29], [-1.74, 4.97, 45.82], [-2.79, 7.27, 46.54], [-1.99, 0.83, 44.27], [-10.07, 0.8, 44.17], [-1.98, 4.62, 42.03], [-2.88, 7.14, 42.09], [-1.99, 0.83, 39.94], [-10.06, 0.81, 39.94], [-1.99, 4.61, 37.81], [-2.9, 7.11, 37.81], [-1.99, 0.83, 35.68], [-2.9, 3.33, 35.68], [-1.99, 4.61, 33.55], [-2.9, 7.11, 33.55], [-1.99, 0.83, 31.42], [-10.06, 0.81, 31.42], [-2.01, 4.59, 29.26], [-2.9, 7.1, 29.32], [-2.05, 0.82, 27.19], [-10.1, 0.85, 27.11], [-1.75, 4.98, 25.21], [-2.93, 7.31, 24.98], [-5.32, 7.49, 45.82], [-6.37, 2.22, 46.54], [-5.57, 3.35, 44.27], [-2.91, 3.32, 44.17], [-5.56, 7.14, 42.03], [-6.46, 2.09, 42.09], [-5.57, 3.35, 39.94], [-2.9, 3.33, 39.94], [-5.57, 7.13, 37.81], [-6.48, 2.07, 37.81], [-5.57, 3.35, 35.68], [-6.48, 5.85, 35.68], [-5.57, 7.13, 33.55], [-6.48, 2.07, 33.55], [-5.57, 3.35, 31.42], [-2.9, 3.33, 31.42], [-5.55, 7.13, 29.31], [-6.47, 2.06, 29.28], [-5.49, 3.27, 27.14], [-2.84, 3.36, 27.06], [-5.56, 7.15, 25.35], [-6.35, 2.07, 24.96], [-8.9, 2.45, 45.82], [-9.95, 4.75, 46.54], [-9.15, 5.87, 44.27], [-6.49, 5.84, 44.17], [-9.14, 2.1, 42.03], [-10.04, 4.61, 42.09], [-9.15, 5.87, 39.94], [-6.48, 5.85, 39.94], [-9.15, 2.09, 37.81], [-10.06, 4.59, 37.81], [-9.15, 5.87, 35.68], [-10.06, 0.81, 35.68], [-9.15, 2.09, 33.55], [-10.06, 4.59, 33.55], [-9.15, 5.87, 31.42], [-6.48, 5.85, 31.42], [-9.16, 2.09, 29.27], [-10.08, 4.6, 29.3], [-9.16, 5.93, 27.22], [-6.52, 5.72, 27.28], [-8.93, 2.4, 25.29], [-9.89, 4.84, 24.97]], "largest_force_eV_per_A": 0.053}, "notes_on_the_results": {"warnings": ["r²SCAN all but closes InAs's gap, so its edges are less sure."]}, "run_times": ["structure search with the learned potential PET-MAD and D3 (242 atoms): 416 s on 16 vCPUs (Intel Xeon).", "r²SCAN+rVV10 potentials and edges of a bulk crystal in our DFT code, 2 runs (2 to 8 atoms): 4 s each on 16 vCPUs (AMD EPYC).", "HSE06 band edges of a bulk crystal in our DFT code, 2 runs (2 to 8 atoms): 3 to 6 s each on 16 vCPUs (AMD EPYC).", "r²SCAN+rVV10 relaxation of a slab in our DFT code, 3 runs (66 to 242 atoms): 50 to 720 s each on 16 vCPUs (AMD EPYC, Intel Xeon).", "r²SCAN+rVV10 single point of a slab in our DFT code, 3 runs (66 to 242 atoms): 45 to 268 s each on 16 vCPUs (AMD EPYC, Intel Xeon)."]}